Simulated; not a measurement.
{"series": "H in silicides, at vacancies", "what_changes": "the host", "about": "These values are gathered from the members' own records, and the series may have further members that aren't given here. A pair of members is compared in the methods that have both. The methods disagree on it if two put it in opposite orders, each by more than any stated margin, and it's otherwise too close to tell if one is within that margin. Signs are counted likewise. A percentage is null where the mean size is within the margin. Agreement between methods doesn't show that they're right.", "quantities": [{"quantity": "the static solution energy from the guest's element, with the removed atom going to its own pure element, in eV", "methods_and_checks": ["The guest's element is taken as H₂ gas. Calculated in VASP, in an ideal crystal, at r²SCAN's structures, which began from learned potentials' searches. The other methods are single points. We found no sound measurement for this sort of guest and host, so these values are unchecked."], "members": [{"member": "C49 TiSi₂ (Si site)", "note": "Si has 2 kinds of site, and its lowest vacancy found is on the Wyckoff site 4c with or without the guest.", "r²SCAN": 0.81, "r²SCAN+rVV10": 0.85, "PBEsol": 0.99, "RPBE": 0.95}, {"member": "C49 TiSi₂ (Ti site)", "r²SCAN": 3.73, "r²SCAN+rVV10": 3.75, "PBEsol": 3.47, "RPBE": 3.49}, {"member": "TiSi (Si site)", "r²SCAN": 1.89, "r²SCAN+rVV10": 1.94, "PBEsol": 1.95, "RPBE": 1.85}, {"member": "TiSi (Ti site)", "r²SCAN": 3.37, "r²SCAN+rVV10": 3.42, "PBEsol": 3.19, "RPBE": 3.22}, {"member": "TiSi₂ (Si site)", "r²SCAN": 2.24, "r²SCAN+rVV10": 2.33, "PBEsol": 2.51, "RPBE": 2.32}, {"member": "TiSi₂ (Ti site)", "r²SCAN": 4.46, "r²SCAN+rVV10": 4.51, "PBEsol": 4.26, "RPBE": 4.25}, {"member": "Ti₅Si₃ (Si site)", "r²SCAN": 3.06, "r²SCAN+rVV10": 3.12, "PBEsol": 3.09, "RPBE": 2.97}, {"member": "Ti₅Si₃ (Ti site)", "note": "Ti has 2 kinds of site, and its lowest vacancy found is on the Wyckoff site 4d alone, and on the site 6g with the guest, so the binding energy includes that move. The guest is hardly bound, or repelled, at the places tried near that vacancy, and one further off may bind it more.", "r²SCAN": 2.7, "r²SCAN+rVV10": 2.76, "PBEsol": 2.71, "RPBE": 2.69}, {"member": "VSi₂ (Si site)", "r²SCAN": 2.14, "r²SCAN+rVV10": 2.21, "PBEsol": 2.23, "RPBE": 2.16}, {"member": "VSi₂ (V site)", "r²SCAN": 3.77, "r²SCAN+rVV10": 3.8, "PBEsol": 3.49, "RPBE": 3.58}, {"member": "CoSi (Co site)", "note": "Its own record lists a doubt.", "r²SCAN": 1.9, "r²SCAN+rVV10": 1.93, "PBEsol": 1.99, "RPBE": 2.08}, {"member": "CoSi (Si site)", "note": "Its own record lists a doubt.", "r²SCAN": 2.23, "r²SCAN+rVV10": 2.33, "PBEsol": 2.4, "RPBE": 2.2}, {"member": "CoSi₂ (Co site)", "r²SCAN": 2.61, "r²SCAN+rVV10": 2.58, "PBEsol": 2.66, "RPBE": 2.7}, {"member": "CoSi₂ (Si site)", "r²SCAN": 2.33, "r²SCAN+rVV10": 2.39, "PBEsol": 2.44, "RPBE": 2.2}, {"member": "NiSi (Ni site)", "r²SCAN": 2.76, "r²SCAN+rVV10": 2.76, "PBEsol": 2.58, "RPBE": 2.71}, {"member": "NiSi (Si site)", "r²SCAN": 1.43, "r²SCAN+rVV10": 1.51, "PBEsol": 1.72, "RPBE": 1.53}, {"member": "NiSi₂ (Ni site)", "r²SCAN": 3.5, "r²SCAN+rVV10": 3.47, "PBEsol": 3.17, "RPBE": 3.2}, {"member": "NiSi₂ (Si site)", "r²SCAN": 0.75, "r²SCAN+rVV10": 0.79, "PBEsol": 1.06, "RPBE": 1.17}, {"member": "Ni₂Si (Ni site)", "note": "Ni has 2 kinds of site, and its lowest vacancy found is on the Wyckoff site 4c alone, and on another site 4c with the guest, so the binding energy includes that move.", "r²SCAN": 1.79, "r²SCAN+rVV10": 1.81, "PBEsol": 1.71, "RPBE": 1.9}, {"member": "Ni₂Si (Si site)", "r²SCAN": 1.89, "r²SCAN+rVV10": 1.96, "PBEsol": 2.02, "RPBE": 1.87}, {"member": "Ni₃Si (Ni site)", "note": "Its own record lists a doubt.", "r²SCAN": 1.0, "r²SCAN+rVV10": 1.05, "PBEsol": 0.97, "RPBE": 1.09}, {"member": "Ni₃Si (Si site)", "note": "Its own record lists a doubt.", "PBEsol": 3.44, "RPBE": 3.12}, {"member": "ZrSi₂ (Si site)", "note": "Si has 2 kinds of site, and its lowest vacancy found is on the Wyckoff site 4c with or without the guest.", "r²SCAN": 0.87, "r²SCAN+rVV10": 0.91, "PBEsol": 1.13, "RPBE": 1.06}, {"member": "ZrSi₂ (Zr site)", "note": "Its own record lists a doubt.", "r²SCAN": 4.15, "r²SCAN+rVV10": 4.21, "PBEsol": 4.12, "RPBE": 4.0}, {"member": "NbSi₂ (Nb site)", "r²SCAN": 4.26, "r²SCAN+rVV10": 4.31, "PBEsol": 3.98, "RPBE": 4.01}, {"member": "NbSi₂ (Si site)", "r²SCAN": 2.33, "r²SCAN+rVV10": 2.42, "PBEsol": 2.52, "RPBE": 2.37}, {"member": "MoSi₂ (Mo site)", "note": "Its own record lists a doubt.", "r²SCAN": 4.57, "r²SCAN+rVV10": 4.62, "PBEsol": 4.31, "RPBE": 4.32}, {"member": "MoSi₂ (Si site)", "note": "Its own record lists a doubt.", "r²SCAN": 1.97, "r²SCAN+rVV10": 2.05, "PBEsol": 2.07, "RPBE": 1.97}, {"member": "Mo₃Si (Mo site)", "r²SCAN": 2.23, "r²SCAN+rVV10": 2.3, "PBEsol": 2.17, "RPBE": 2.19}, {"member": "Mo₃Si (Si site)", "r²SCAN": 3.4, "r²SCAN+rVV10": 3.48, "PBEsol": 3.39, "RPBE": 3.33}, {"member": "CsCl-type RuSi (Ru site)", "r²SCAN": 2.89, "r²SCAN+rVV10": 2.93, "PBEsol": 2.69, "RPBE": 2.83}, {"member": "CsCl-type RuSi (Si site)", "r²SCAN": 0.89, "r²SCAN+rVV10": 1.01, "PBEsol": 1.25, "RPBE": 1.17}, {"member": "RhSi (Rh site)", "r²SCAN": 3.1, "r²SCAN+rVV10": 3.14, "PBEsol": 2.98, "RPBE": 3.04}, {"member": "RhSi (Si site)", "r²SCAN": 2.58, "r²SCAN+rVV10": 2.66, "PBEsol": 2.62, "RPBE": 2.55}, {"member": "Pd₂Si (Pd site)", "note": "Pd has 2 kinds of site, and its lowest vacancy found is on the Wyckoff site 3g with or without the guest.", "r²SCAN": 1.89, "r²SCAN+rVV10": 1.99, "PBEsol": 1.86, "RPBE": 1.91}, {"member": "Pd₂Si (Si site)", "note": "Si has 2 kinds of site, and its lowest vacancy found is on the Wyckoff site 2c with or without the guest.", "r²SCAN": 2.26, "r²SCAN+rVV10": 2.4, "PBEsol": 2.71, "RPBE": 2.25}, {"member": "TaSi₂ (Si site)", "r²SCAN": 1.98, "r²SCAN+rVV10": 2.06, "PBEsol": 2.13, "RPBE": 1.99}, {"member": "TaSi₂ (Ta site)", "r²SCAN": 3.81, "r²SCAN+rVV10": 3.86, "PBEsol": 3.55, "RPBE": 3.56}, {"member": "WSi₂ (Si site)", "note": "Its own record lists a doubt.", "r²SCAN+rVV10": 1.71, "PBEsol": 1.8, "RPBE": 1.67}, {"member": "WSi₂ (W site)", "note": "Its own record lists a doubt.", "r²SCAN": 3.93, "r²SCAN+rVV10": 3.98, "PBEsol": 3.72, "RPBE": 3.69}, {"member": "IrSi (Ir site)", "r²SCAN": 1.75, "r²SCAN+rVV10": 1.79, "PBEsol": 1.67, "RPBE": 1.75}, {"member": "IrSi (Si site)", "r²SCAN": 2.95, "r²SCAN+rVV10": 3.02, "PBEsol": 2.92, "RPBE": 2.88}]}, {"quantity": "the static binding energy of an interstitial guest to the vacancy, positive where they attract, in eV", "methods_and_checks": ["Calculated in VASP, in an ideal crystal, at r²SCAN's structures, which began from learned potentials' searches. The other methods are single points. We found no sound measurement for this sort of guest and host, so these values are unchecked."], "members": [{"member": "C49 TiSi₂ (Si site)", "note": "Si has 2 kinds of site, and its lowest vacancy found is on the Wyckoff site 4c with or without the guest.", "r²SCAN": 1.02, "r²SCAN+rVV10": 1.05, "PBEsol": 1.09, "RPBE": 0.96}, {"member": "C49 TiSi₂ (Ti site)", "r²SCAN": 0.34, "r²SCAN+rVV10": 0.34, "PBEsol": 0.39, "RPBE": 0.32}, {"member": "TiSi (Si site)", "r²SCAN": 1.17, "r²SCAN+rVV10": 1.17, "PBEsol": 1.04, "RPBE": 1.07}, {"member": "TiSi (Ti site)", "r²SCAN": 0.27, "r²SCAN+rVV10": 0.26, "PBEsol": 0.23, "RPBE": 0.25}, {"member": "TiSi₂ (Si site)", "r²SCAN": 0.76, "r²SCAN+rVV10": 0.78, "PBEsol": 0.73, "RPBE": 0.72}, {"member": "TiSi₂ (Ti site)", "r²SCAN": 0.25, "r²SCAN+rVV10": 0.25, "PBEsol": 0.22, "RPBE": 0.25}, {"member": "Ti₅Si₃ (Si site)", "r²SCAN": 0.4, "r²SCAN+rVV10": 0.4, "PBEsol": 0.34, "RPBE": 0.39}, {"member": "Ti₅Si₃ (Ti site)", "note": "Ti has 2 kinds of site, and its lowest vacancy found is on the Wyckoff site 4d alone, and on the site 6g with the guest, so the binding energy includes that move. The guest is hardly bound, or repelled, at the places tried near that vacancy, and one further off may bind it more.", "r²SCAN": -0.43, "r²SCAN+rVV10": -0.48, "PBEsol": -0.48, "RPBE": -0.4}, {"member": "VSi₂ (Si site)", "r²SCAN": 1.01, "r²SCAN+rVV10": 1.03, "PBEsol": 1.01, "RPBE": 0.93}, {"member": "VSi₂ (V site)", "r²SCAN": 0.46, "r²SCAN+rVV10": 0.46, "PBEsol": 0.44, "RPBE": 0.44}, {"member": "CoSi (Co site)", "note": "Its own record lists a doubt.", "r²SCAN": 0.23, "r²SCAN+rVV10": 0.24, "PBEsol": 0.24, "RPBE": 0.24}, {"member": "CoSi (Si site)", "note": "Its own record lists a doubt.", "r²SCAN": 1.39, "r²SCAN+rVV10": 1.41, "PBEsol": 1.34, "RPBE": 1.25}, {"member": "CoSi₂ (Co site)", "r²SCAN": 0.4, "r²SCAN+rVV10": 0.39, "PBEsol": 0.31}, {"member": "CoSi₂ (Si site)", "r²SCAN": 0.92, "r²SCAN+rVV10": 0.93, "PBEsol": 0.81, "RPBE": 0.77}, {"member": "NiSi (Ni site)", "PBEsol": 0.3, "RPBE": 0.32}, {"member": "NiSi (Si site)", "r²SCAN": 1.28, "r²SCAN+rVV10": 1.31, "PBEsol": 1.19, "RPBE": 1.12}, {"member": "NiSi₂ (Ni site)", "r²SCAN": 0.73, "r²SCAN+rVV10": 0.68, "PBEsol": 0.5, "RPBE": 0.68}, {"member": "NiSi₂ (Si site)", "r²SCAN": 1.23, "r²SCAN+rVV10": 1.19, "PBEsol": 1.01, "RPBE": 1.18}, {"member": "Ni₂Si (Ni site)", "note": "Ni has 2 kinds of site, and its lowest vacancy found is on the Wyckoff site 4c alone, and on another site 4c with the guest, so the binding energy includes that move.", "r²SCAN": 0.38, "PBEsol": 0.31, "RPBE": 0.34}, {"member": "Ni₂Si (Si site)", "r²SCAN": 1.16, "r²SCAN+rVV10": 1.18, "PBEsol": 1.1, "RPBE": 1.04}, {"member": "Ni₃Si (Ni site)", "note": "Its own record lists a doubt.", "r²SCAN": 0.46, "r²SCAN+rVV10": 0.47, "PBEsol": 0.43, "RPBE": 0.4}, {"member": "Ni₃Si (Si site)", "note": "Its own record lists a doubt.", "PBEsol": 0.33, "RPBE": 0.29}, {"member": "ZrSi₂ (Si site)", "note": "Si has 2 kinds of site, and its lowest vacancy found is on the Wyckoff site 4c with or without the guest.", "r²SCAN": 0.96, "r²SCAN+rVV10": 0.98, "PBEsol": 1.02, "RPBE": 0.95}, {"member": "ZrSi₂ (Zr site)", "note": "Its own record lists a doubt.", "r²SCAN": 0.49, "r²SCAN+rVV10": 0.48, "PBEsol": 0.43, "RPBE": 0.47}, {"member": "NbSi₂ (Nb site)", "r²SCAN": 0.5, "r²SCAN+rVV10": 0.5, "PBEsol": 0.47, "RPBE": 0.47}, {"member": "NbSi₂ (Si site)", "r²SCAN": 0.87, "r²SCAN+rVV10": 0.89, "PBEsol": 0.85, "RPBE": 0.83}, {"member": "MoSi₂ (Mo site)", "note": "Its own record lists a doubt.", "r²SCAN": 0.67, "r²SCAN+rVV10": 0.66, "PBEsol": 0.54, "RPBE": 0.59}, {"member": "MoSi₂ (Si site)", "note": "Its own record lists a doubt.", "r²SCAN+rVV10": 1.65, "PBEsol": 1.5, "RPBE": 1.46}, {"member": "Mo₃Si (Mo site)", "r²SCAN": 1.04, "r²SCAN+rVV10": 1.06, "PBEsol": 1.05, "RPBE": 0.98}, {"member": "Mo₃Si (Si site)", "r²SCAN": 1.36, "r²SCAN+rVV10": 1.39, "PBEsol": 1.38, "RPBE": 1.28}, {"member": "CsCl-type RuSi (Ru site)", "r²SCAN": 1.0, "r²SCAN+rVV10": 1.03, "PBEsol": 0.97, "RPBE": 0.9}, {"member": "CsCl-type RuSi (Si site)", "r²SCAN": 1.23, "r²SCAN+rVV10": 1.28, "PBEsol": 1.26, "RPBE": 1.12}, {"member": "RhSi (Rh site)", "r²SCAN": 0.54, "r²SCAN+rVV10": 0.52, "PBEsol": 0.38, "RPBE": 0.48}, {"member": "RhSi (Si site)", "r²SCAN": 1.15, "r²SCAN+rVV10": 1.19, "PBEsol": 1.14, "RPBE": 1.01}, {"member": "Pd₂Si (Pd site)", "note": "Pd has 2 kinds of site, and its lowest vacancy found is on the Wyckoff site 3g with or without the guest.", "r²SCAN+rVV10": 0.4, "PBEsol": 0.36, "RPBE": 0.33}, {"member": "Pd₂Si (Si site)", "note": "Si has 2 kinds of site, and its lowest vacancy found is on the Wyckoff site 2c with or without the guest.", "r²SCAN": 0.77, "r²SCAN+rVV10": 0.8, "PBEsol": 0.75, "RPBE": 0.65}, {"member": "TaSi₂ (Si site)", "r²SCAN": 0.97, "r²SCAN+rVV10": 0.99, "PBEsol": 0.97, "RPBE": 0.92}, {"member": "TaSi₂ (Ta site)", "r²SCAN": 0.57, "r²SCAN+rVV10": 0.57, "PBEsol": 0.53, "RPBE": 0.53}, {"member": "WSi₂ (Si site)", "note": "Its own record lists a doubt.", "r²SCAN": 1.76, "r²SCAN+rVV10": 1.78, "PBEsol": 1.65, "RPBE": 1.59}, {"member": "WSi₂ (W site)", "note": "Its own record lists a doubt.", "r²SCAN": 0.77, "r²SCAN+rVV10": 0.76, "PBEsol": 0.63, "RPBE": 0.68}, {"member": "IrSi (Ir site)", "r²SCAN": 0.72, "r²SCAN+rVV10": 0.71, "PBEsol": 0.58, "RPBE": 0.66}, {"member": "IrSi (Si site)", "r²SCAN": 1.18, "r²SCAN+rVV10": 1.21, "PBEsol": 1.15, "RPBE": 1.06}]}]}